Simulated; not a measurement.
{"formula": "UTeO6", "space_group": "P2_1/c", "property": "Bader charges", "method": {"name": "r²SCAN, with Bader's analysis of the density", "program": "our DFT code", "known_error": "In our tests on over 100 crystals, our DFT code's and VASP's mean charges of an element differed by 0.01 e in the median, and by about 0.3 e at most, in perchlorates, where our DFT code's match a calculation with all the electrons."}, "notes": ["A Bader charge is not an oxidation state: in a salt it's usually smaller, and in an alloy it also counts how the atoms share the space.", "Our own script averages the atoms' charges, and gives any maximum of the density on a bond between two like atoms of a non-metal or metalloid to those atoms.", "The values leave out spin–orbit coupling.", "The remaining notes are on the crystal's structure and ground state.", "Where empty 5f levels set the gap, that in r²SCAN can be far narrower than a hybrid functional's, and we haven't tested it against measurement.", "With spin–orbit coupling a gap in r²SCAN is usually too narrow, so it needn't be nearer the real one than the gap without."], "structure": {"cell": {"a": 5.434, "b": 5.569, "c": 9.481, "beta": 124.93}, "sites": [["U", "2a", 0, 0, 0], ["Te", "2d", 0.5, 0, 0.5], ["O", "4e", 0.1803, 0.0108, 0.2601], ["O", "4e", 0.2626, 0.7047, 0.0401], ["O", "4e", 0.3374, 0.2244, 0.0395]], "relaxed_in": "r²SCAN", "starting_structure": "a guess, made by putting other elements into another crystal's structure, and relaxing or resizing it with learned potentials"}, "values": {"mean_charges_e": {"U": 3.14, "Te": 3.54, "O": -1.11}, "mean_basin_volumes_Å3": {"U": 14.3, "Te": 8.4, "O": 15.5}}, "ground_state": {"method": "r²SCAN", "program": "our DFT code", "energy_above_hull_meV_per_atom": 0, "magnetic_order": "none"}, "run_times": {"this_property": ["Our DFT code, r²SCAN single point with Bader charges (16 atoms, 168 k-points): 10 s on 16 vCPUs (AMD EPYC)."]}}